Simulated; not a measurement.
{"material": "Im-3m W(100) on 6H SiC(10-10)", "family": "metals on semiconductors and insulators", "design": {"substrate": "SiC 6H", "film": "W", "fit": 1}, "method": "One abrupt interface between two stoichiometric slabs in vacuum, at 0 K, with the film strained to the substrate. Indices are on the axes of each space group's standard setting. Each crystal was relaxed beforehand in r²SCAN+rVV10 in VASP. The learned potential PET-MAD ranked its faces and endings, and with D3 chose the arrangement, and but for magnetic metals and some other magnets set the film's thinning and inner displacements and each slab's far face, which DFT holds as they are. r²SCAN+rVV10 in our DFT code (PAW, 480 eV, dipole correction) relaxed up to 6 Å on each side of the interface, and the same atoms of each slab alone, for up to three pairs of endings. The values are those of the pair with the highest work of separation less the cost of its two cuts, which is the potential's less what the bare slabs gain in DFT. Band edges are those of the unstrained bulk crystals in HSE06, plus any spin–orbit shift from r²SCAN in VASP, lined up by the atoms' potentials in each slab's middle, and followed to the interface along any field there.", "check_against_measurements": {"summary": "The barriers were compared with published measurements on 249 pairs, whatever face was measured and with a pair's two barriers related by its measured gap, and were 0.45 eV off for electrons and 0.53 for holes (root mean square), with the largest misses on wide gaps. Their differences between two substrates under one metal beat predicting none, though for electrons only narrowly without the gaps of over 5 eV, but those between two metals on one substrate didn't: they were 0.44 eV off against 0.38, though 70% of those measured at 0.2 eV or more had the right sign. The works were compared with those of 62 pairs, mostly from liquid drops on ceramics or glass and then raised by 28% (the median by which the solid metals' calculated surface energies exceed their liquids' measured surface tensions), and were 0.76 J/m² too high on average, most of all on nitrides, SiC and diamond, and their differences were worse than predicting none (1.04 against 0.54 J/m²). The dipole is unchecked. Where two metals' barriers were calculated to differ by 0.65 eV or more, the measured difference was typically a third of that, so a ranking of metals is the calculation's, and may not hold in real contacts. The 25 electron barriers that were calculated at 0.6 eV or less, with 1.5 eV or more for holes, were 0.5 eV too low on average. About a fifth of the library was added after this comparison: most of its magnets, ordered alloys and semimetals, every crystal of over 24 atoms, and those with Pr, Nd or a noble gas. Eleven electron barriers with those metals, seven of them Cr's, were then 0.77 eV off, or 0.43 without Cr on BN, which was 2.2 eV too low. Three more were stopped unfinished.", "properties": {"electron barrier": {"bar": "missed, with an error in a change of substrate of 0.63 eV, against a bar of 0.40 and 1.31 for predicting no change", "least_change_taken_as_resolved": "0.65 eV"}, "hole barrier": {"bar": "missed, with an error in a change of substrate of 0.80 eV, against a bar of 0.40 and 1.71 for predicting no change", "least_change_taken_as_resolved": "0.8 eV"}}, "failed": {"a barrier's change between two metals on one substrate": "an error of 0.44 eV, against a bar of 0.40 and 0.38 for predicting no change", "work of separation": "an error in a change of 1.04 J/m², against a bar of 0.45 and 0.54 for predicting no change"}}, "known_limit": "Against measurements of liquid metals on crystals with a gap, this method's works of separation did worse than predicting no change. They are those of ideal, clean faces, and can be many times the measured ones, above all on diamond, SiC and nitrides.", "warnings": ["Nothing tests how far the two crystals would react in time, or whether this interface could be grown. Other faces, endings or oxygen contents can give very different values."], "caution": "Some of these results are doubtful; see the notes after them.", "substrate": {"formula": "SiC", "space_group": "P6_3mc (6H)", "lattice_lengths_A": [3.074, 3.074, 15.086], "face": "(10-10)", "cells_in_the_ending": 1, "outer_planes_before_relaxing": "Si₂C₂, Si₂C₂ at 0.9 Å, Si₂C₂ at 1.8 Å, Si₂C₂ at 2.7 Å", "on_the_relaxed_bare_face": "each element's outermost atom lies at a depth of 0.0 Å for C and 0.0 Å for Si", "hse06_gap_eV": 2.91, "r2scan_rvv10_gap_without_spin_orbit_coupling_eV": 2.36, "spin_orbit_coupling_included": false, "bare_ionisation_energy_eV": 6.82, "bare_electron_affinity_eV": 3.9}, "film": {"formula": "W", "space_group": "Im-3m", "lattice_lengths_A": [3.159, 3.159, 3.159], "face": "(100)", "cells_in_the_ending": 1, "outer_planes_before_relaxing": "W, W at 1.6 Å", "note": "The lattice lengths are the unstrained crystal's, and the bare levels the strained film's.", "bare_work_function_eV": 4.4}, "fit": "5 cells of W(100) on 1 of SiC(10-10), with [001] along [1-210], in 46.4 Å² and 124 atoms; the film is strained by −2.7% and −4.5% in the plane and +2.9% along its normal", "values": {"electron_barrier_eV": 1.5, "hole_barrier_eV": 1.41, "work_of_separation_J_per_m2": 6.04, "shortest_distance_across_A": 2.13, "interface_dipole_eV": -1.0}, "standard_errors": {}, "definitions": {"electron_barrier_eV": "The substrate's conduction edge less the Fermi level.", "hole_barrier_eV": "The Fermi level less the substrate's valence edge.", "work_of_separation_J_per_m2": "The energy to part the interface into two relaxed slabs, with the film still strained.", "shortest_distance_across_A": "The shortest distance between an atom of the substrate and one of the film.", "interface_dipole_eV": "How far joining raises the film's levels against the substrate's, from where a common vacuum level puts them."}, "search": ["the learned potential PET-MAD, with D3's dispersion, relaxed 30 placings of 3 pairs of endings, and has a work of separation of 6.02 J/m² for this one", "SiC ends, before relaxing and in one cell of its face, in Si₂C₂, Si₂C₂ at 0.9 Å, Si₂C₂ at 1.8 Å, Si₂C₂ at 2.7 Å"], "other_endings": ["in the same DFT with SiC ending in SiC, Si₂C₂ at 0.9 Å, Si₂C₂ at 1.8 Å, Si₂C₂ at 2.7 Å (the cut goes through a plane of Si₂C₂, and leaves it partly filled, with SiC), which ranks 0.64 J/m² behind: electron barrier 1.54 eV, hole barrier 1.37 eV, dipole −0.61 eV and work of separation 5.00 J/m², with a bare ionisation energy of 6.39 eV for SiC and W–C nearest across (its joined cell's furthest atom, of W, moved 1.03 Å; less sure, for states deep in a bare slab's gap)", "in the same DFT with SiC ending in Si, SiC₂ at 0.9 Å, Si₂C₂ at 1.8 Å, Si₂C₂ at 2.7 Å (the cut goes through a plane of Si₂C₂, and leaves it partly filled, with Si), which ranks 0.89 J/m² behind: electron barrier 1.53 eV, hole barrier 1.38 eV, dipole −0.42 eV and work of separation 5.13 J/m², with a bare ionisation energy of 6.21 eV for SiC and W–C nearest across (its joined cell's furthest atom, of W, moved 0.66 Å; less sure, for a field in a slab and states deep in a bare slab's gap)"], "bonding": "shortest distance across 2.13 Å (W–C, the film's atom first); contacts within 1.17 times their covalent radii and 0.7 Å of both atoms' shortest: W–C 15.1 per nm² at 2.13–2.55 Å, W–Si 19.4 per nm² at 2.45–3.12 Å", "structure": {"cell_A": [[3.074, 0.0, 0.0], [0.0, 15.086, 0.0], [0.0, 0.0, 44.8]], "symbols": "Si Si C C Si Si C C Si Si C C Si Si C C Si Si C C Si Si C C Si Si C C Si Si C C Si Si C C Si Si C C Si Si C C Si Si C C Si Si C C Si Si C C Si Si C C Si Si C C Si Si C C Si Si C C Si Si C C Si Si C C Si Si C C W W W W W W W W W W W W W W W W W W W W W W W W W W W W W W W W W W W W W W W W", "substrate_atoms": 84, "positions_from_the_learned_potential_A": [[1.54, 5.04, 7.15], [1.53, 10.2, 7.42], [1.53, 6.83, 7.29], [1.54, 11.92, 7.18], [3.07, 0.13, 8.31], [3.07, 7.48, 7.98], [3.07, 9.38, 8.01], [0.0, 1.85, 8.19], [1.54, 12.54, 8.89], [1.54, 2.52, 8.89], [1.54, 14.41, 8.92], [1.54, 4.38, 8.96], [0.0, 5.03, 9.82], [3.07, 10.07, 9.85], [3.07, 6.91, 9.83], [3.07, 11.94, 9.83], [1.54, 0.03, 10.75], [1.54, 7.53, 10.7], [1.54, 9.43, 10.71], [1.54, 1.9, 10.74], [3.07, 12.57, 11.6], [3.07, 2.52, 11.6], [3.07, 14.45, 11.6], [0.0, 4.41, 11.6], [1.54, 5.03, 12.49], [1.54, 10.06, 12.49], [1.54, 6.92, 12.49], [1.54, 11.95, 12.49], [0.0, 0.0, 13.38], [0.0, 7.55, 13.38], [0.0, 9.44, 13.38], [0.0, 1.9, 13.38], [1.54, 12.57, 14.26], [1.54, 2.52, 14.26], [1.54, 14.46, 14.26], [1.54, 4.41, 14.26], [0.0, 5.03, 15.15], [0.0, 10.06, 15.15], [0.0, 6.92, 15.15], [0.0, 11.95, 15.15], [1.54, 0.0, 16.04], [1.54, 7.55, 16.04], [1.54, 9.44, 16.04], [1.54, 1.9, 16.04], [3.07, 12.57, 16.93], [3.07, 2.52, 16.93], [3.07, 14.46, 16.93], [3.07, 4.41, 16.93], [1.54, 5.03, 17.81], [1.54, 10.06, 17.81], [1.54, 6.92, 17.81], [1.54, 11.95, 17.81], [0.0, 0.0, 18.7], [0.0, 7.55, 18.7], [0.0, 9.44, 18.7], [0.0, 1.9, 18.7], [1.54, 12.57, 19.59], [1.54, 2.52, 19.59], [1.54, 14.46, 19.59], [1.54, 4.41, 19.59], [0.0, 5.04, 20.45], [3.07, 10.06, 20.51], [0.0, 6.92, 20.46], [0.0, 11.95, 20.46], [1.54, 15.07, 21.36], [1.54, 7.57, 21.33], [1.54, 9.44, 21.42], [1.54, 1.89, 21.38], [3.07, 12.53, 22.23], [0.0, 2.54, 22.25], [3.07, 14.44, 22.25], [0.0, 4.42, 22.22], [1.54, 5.09, 23.07], [1.53, 9.99, 23.29], [1.54, 6.95, 23.07], [1.53, 11.87, 23.07], [3.07, 15.08, 24.01], [0.0, 7.49, 24.0], [3.07, 9.45, 24.28], [3.07, 1.89, 24.05], [1.54, 12.36, 24.85], [1.54, 2.76, 24.82], [1.54, 14.28, 24.81], [1.54, 4.59, 24.8], [1.54, 0.42, 37.65], [0.0, 14.0, 36.15], [1.54, 0.43, 34.48], [3.07, 14.0, 32.88], [1.54, 0.42, 31.27], [3.07, 13.97, 29.65], [1.54, 0.4, 28.1], [0.0, 1.87, 26.54], [1.54, 12.49, 37.65], [0.0, 10.99, 36.15], [1.54, 12.49, 34.48], [3.07, 10.99, 32.88], [1.54, 12.48, 31.25], [3.07, 10.97, 29.62], [1.54, 12.45, 28.0], [0.0, 14.01, 26.41], [1.54, 9.48, 37.65], [0.0, 7.97, 36.15], [1.54, 9.48, 34.48], [3.07, 7.97, 32.88], [1.54, 9.47, 31.24], [3.07, 7.97, 29.61], [1.53, 9.48, 27.99], [3.07, 10.9, 26.25], [1.54, 6.46, 37.65], [0.0, 4.95, 36.15], [1.54, 6.46, 34.48], [3.07, 4.95, 32.88], [1.54, 6.46, 31.23], [3.07, 4.98, 29.6], [1.54, 6.48, 27.94], [3.07, 8.09, 26.38], [1.54, 3.44, 37.65], [0.0, 1.93, 36.15], [1.54, 3.44, 34.48], [3.07, 1.93, 32.88], [1.54, 3.46, 31.25], [3.07, 1.94, 29.69], [1.54, 3.45, 28.03], [0.0, 4.92, 26.23]], "relaxed_positions_A": [[1.54, 5.04, 7.15], [1.53, 10.2, 7.42], [1.53, 6.83, 7.29], [1.54, 11.92, 7.18], [3.07, 0.13, 8.31], [3.07, 7.48, 7.98], [3.07, 9.38, 8.01], [0.0, 1.85, 8.19], [1.54, 12.54, 8.89], [1.54, 2.52, 8.89], [1.54, 14.41, 8.92], [1.54, 4.38, 8.96], [0.0, 5.03, 9.82], [3.07, 10.07, 9.85], [3.07, 6.91, 9.83], [3.07, 11.94, 9.83], [1.54, 0.03, 10.75], [1.54, 7.53, 10.7], [1.54, 9.43, 10.71], [1.54, 1.9, 10.74], [3.07, 12.57, 11.6], [3.07, 2.52, 11.6], [3.07, 14.45, 11.6], [0.0, 4.41, 11.6], [1.54, 5.03, 12.49], [1.54, 10.06, 12.49], [1.54, 6.92, 12.49], [1.54, 11.95, 12.49], [0.0, 0.0, 13.38], [0.0, 7.55, 13.38], [0.0, 9.44, 13.38], [0.0, 1.9, 13.38], [1.54, 12.57, 14.26], [1.54, 2.52, 14.26], [1.54, 14.46, 14.26], [1.54, 4.41, 14.26], [0.0, 5.03, 15.15], [0.0, 10.06, 15.15], [0.0, 6.92, 15.15], [0.0, 11.95, 15.15], [1.54, 0.0, 16.04], [1.54, 7.55, 16.04], [1.54, 9.44, 16.04], [1.54, 1.9, 16.04], [3.07, 12.57, 16.93], [3.07, 2.52, 16.93], [3.07, 14.46, 16.93], [3.07, 4.41, 16.93], [1.54, 5.03, 17.81], [1.54, 10.06, 17.81], [1.54, 6.92, 17.81], [1.54, 11.95, 17.81], [0.0, 0.0, 18.7], [0.0, 7.55, 18.7], [0.0, 9.44, 18.7], [0.0, 1.9, 18.7], [1.54, 12.57, 19.59], [1.54, 2.52, 19.59], [1.54, 14.46, 19.59], [1.54, 4.41, 19.59], [-0.0, 5.04, 20.45], [3.07, 10.06, 20.51], [-0.0, 6.92, 20.46], [-0.0, 11.95, 20.47], [1.54, 15.07, 21.37], [1.54, 7.57, 21.33], [1.54, 9.44, 21.43], [1.54, 1.88, 21.38], [3.07, 12.52, 22.25], [-0.0, 2.54, 22.23], [3.07, 14.43, 22.26], [-0.0, 4.42, 22.22], [1.54, 5.09, 23.08], [1.54, 9.99, 23.31], [1.54, 6.94, 23.07], [1.54, 11.87, 23.11], [3.07, 15.09, 24.01], [-0.0, 7.47, 24.0], [3.07, 9.43, 24.31], [3.07, 1.88, 24.04], [1.54, 12.38, 24.9], [1.54, 2.73, 24.79], [1.54, 14.3, 24.85], [1.54, 4.55, 24.82], [1.55, 0.45, 37.7], [0.0, 14.03, 36.2], [1.54, 0.45, 34.54], [3.07, 14.03, 32.93], [1.54, 0.45, 31.32], [3.07, 14.0, 29.68], [1.54, 0.46, 28.15], [-0.0, 1.94, 26.59], [1.55, 12.52, 37.7], [0.0, 11.01, 36.2], [1.54, 12.52, 34.54], [3.07, 11.01, 32.93], [1.54, 12.51, 31.3], [3.07, 11.0, 29.65], [1.54, 12.49, 28.02], [-0.0, 14.09, 26.44], [1.55, 9.5, 37.7], [0.0, 7.99, 36.2], [1.54, 9.5, 34.54], [3.07, 7.99, 32.93], [1.54, 9.5, 31.3], [3.07, 8.0, 29.66], [1.54, 9.5, 28.03], [3.07, 10.86, 26.3], [1.55, 6.48, 37.7], [0.0, 4.98, 36.2], [1.54, 6.48, 34.54], [3.07, 4.98, 32.93], [1.54, 6.49, 31.3], [3.07, 5.01, 29.64], [1.54, 6.52, 27.98], [3.07, 8.06, 26.38], [1.55, 3.47, 37.7], [0.0, 1.96, 36.2], [1.54, 3.47, 34.54], [3.07, 1.96, 32.93], [1.54, 3.49, 31.31], [3.07, 1.97, 29.74], [1.54, 3.5, 28.08], [0.0, 5.0, 26.22]], "largest_force_eV_per_A": 0.061}, "notes_on_the_results": {"warnings": ["Alone, the slab of SiC has states deep in its gap, as a face that isn't fully reconstructed does. Its bare levels, the dipole and the work may therefore be far from a real surface's, and so may the line-up where the crystals hardly bond."]}, "run_times": ["structure search with the learned potential PET-MAD and D3 (124 atoms): 454 s on 16 vCPUs (AMD EPYC).", "r²SCAN+rVV10 potentials and edges of a bulk crystal in our DFT code (12 atoms): 10 s on 16 vCPUs (AMD EPYC).", "HSE06 band edges of a bulk crystal in our DFT code (12 atoms): 13 s on 16 vCPUs (Intel Xeon).", "r²SCAN+rVV10 relaxation of a slab in our DFT code, 7 runs (40 to 124 atoms): 127 to 1,784 s each on 16 vCPUs (Intel Xeon).", "r²SCAN+rVV10 single point of a slab in our DFT code, 7 runs (40 to 124 atoms): 49 to 455 s each on 16 vCPUs (Intel Xeon)."]}